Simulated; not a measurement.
{"formula": "LiPa9O20", "space_group": "P-1", "property": "plasma frequency and Fermi velocity", "method": {"name": "r²SCAN", "program": "The DFT code and BoltzTraP2 26.3.1", "known_error": "In our tests on 28 metals, its plasma frequencies missed the measured ones by 13% in the median and were mostly too high, most of all in the magnets Fe and FeSn, at 1.7 and 2.6 times the measured."}, "notes": ["BoltzTraP2 interpolated the bands from 6651 irreducible k-points. The sums over the Fermi surface are at 300 K, without spin–orbit coupling. The plasma frequency is Drude's, unscreened. All electrons are taken to have one mean free path λ, which isn't calculated. Correlations that make electrons heavier are left out.", "In reality an actinide's 5f bands are much changed by spin–orbit coupling and by correlation, which are left out, so these figures are only a rough guide wherever those bands reach the Fermi level.", "These are the figures of the magnetic order that is given, and can change much with that order.", "The remaining notes are on the crystal's structure and ground state.", "Few compounds of Pa have been made, so a missing competing phase is likelier than usual.", "A partly filled 5f shell has several states in r²SCAN, and a calculation can end in one that is up to 0.1 eV per atom above the lowest, with another gap and another ranking of the magnetic orders.", "r²SCAN can give a metal moments that are too large, or that the real one lacks, and can choose the wrong order."], "caution": "The crystal's structure or ground state is in some doubt; see the notes after the results.", "values": {"plasma_frequency_eV": 0.71, "rms_fermi_velocity_1e5_m_per_s": 0.82, "resistivity_times_mean_free_path_1e-16_ohm_m2": 87.9, "lowest_plasma_frequency_eV": 0.58, "highest_plasma_frequency_eV": 0.87, "resistivity_times_mean_free_path_along_best_axis_1e-16_ohm_m2": 63.0, "resistivity_times_mean_free_path_along_worst_axis_1e-16_ohm_m2": 122, "spin_polarisation_of_current_percent": 100}, "structure": {"cell": {"a": 6.664, "b": 7.688, "c": 8.593, "alpha": 102.92, "beta": 97.37, "gamma": 106.8}, "sites": [["Li", "1a", 0, 0, 0], ["Pa", "1c", 0, 0.5, 0], ["Pa", "2i", 0.1989, 0.3963, 0.3948], ["Pa", "2i", 0.1993, 0.9013, 0.3948], ["Pa", "2i", 0.3925, 0.2953, 0.8028], ["Pa", "2i", 0.4004, 0.8034, 0.8032], ["O", "2i", 0.0496, 0.239, 0.8415], ["O", "2i", 0.0539, 0.7033, 0.8375], ["O", "2i", 0.1469, 0.1712, 0.5487], ["O", "2i", 0.1484, 0.6748, 0.5407], ["O", "2i", 0.2624, 0.6287, 0.2485], ["O", "2i", 0.2651, 0.1312, 0.2619], ["O", "2i", 0.3559, 0.5747, 0.9521], ["O", "2i", 0.3641, 0.0785, 0.9444], ["O", "2i", 0.441, 0.5198, 0.6493], ["O", "2i", 0.4451, 0.0253, 0.6464]], "relaxed_in": "r²SCAN", "starting_structure": "a guess, made by putting other elements into another crystal's structure, and relaxing or resizing it with learned potentials"}, "ground_state": {"method": "r²SCAN", "program": "dft", "energy_above_hull_meV_per_atom": 0, "magnetic_order": "ferromagnetic"}, "notes_on_the_results": {"notes": ["The plasma frequency is 0.87 eV at 18° from [01−1], 0.64 at 18° from [1−1−1] and 0.58 at 26° from [110], with a root mean square of 0.71.", "The resistivity times λ is 63.0 × 10⁻¹⁶ Ω m² at 19° from [01−1], 99.3 at 20° from a and 122 at 21° from the normal to the ac plane, with a harmonic mean of 87.9.", "The mean plasma frequency is 0.71 eV for the majority spin and 0.00 eV for the minority spin, which add in squares. In these sums the two spins have 0.39 and 0.00 states per eV and atom. With one relaxation time, the current's spin polarisation is 100%, in favour of the majority spin.", "The remaining notes are on the crystal's structure and ground state.", "The ground state's moments on protactinium are the spins alone, without the orbital moments that spin–orbit coupling brings. The real moments on protactinium, and their order, may be quite different, or they may vanish.", "r²SCAN puts the filled 5f levels of protactinium too high and the empty ones too low, which can close a gap, and then makes its magnetic order unreliable. Such salts are usually insulators, so the real crystal may well have a gap.", "Spin–orbit coupling takes the ground state's density of states at the Fermi level from 0.37 to 0.67 per eV per atom. So large a change may come from a sharp peak, and is then unreliable.", "Spin–orbit coupling takes the ground state's largest spin moment from 0.56 to 0.37 μB."]}, "run_times": {"this_property": ["r²SCAN single point with band energies, 19 runs (30 atoms, 576 k-points, spin-polarised): from 7.3 min (bands at 737 k-points) to 17 min (bands at 739 k-points) on 16 vCPUs, summing to 3.5 h.", "BoltzTraP2, band interpolation and Boltzmann transport, 4 runs (30 atoms, 23 bands): from 4 s (282 irreducible k-points) to 27 s (2,211 irreducible k-points) on 4 vCPUs (AMD EPYC), summing to 43 s.", "BoltzTraP2, band interpolation and Boltzmann transport (30 atoms, 23 bands, 6,651 irreducible k-points): 1.8 min on 32 vCPUs (AMD EPYC).", "Together these used 56 vCPU-hours."]}}